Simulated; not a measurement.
{"subject": "Diffusion of In along the (10-12)[1-210] symmetric tilt boundary of Ru (hcp)", "series": ["Solutes and the host's own atoms diffusing along the (10-12)[1-210] symmetric tilt boundary of Ru (hcp), in which the moving element changes", "Diffusion of In along grain boundaries of Ru (hcp), in which the boundary changes", "Diffusion of In along the (10-12)[1-210] symmetric tilt boundary of metals, in which the host changes"], "method": "Plane-wave PAW r²SCAN, at a cutoff of 450 eV, with no spin–orbit coupling, zero-point energy, tunnelling or entropy. The periodic cell has 128 sites and one defect, 8.3 Å from its images. Its size is fixed, as are the atoms at its second boundary, 12.7 Å away. The perfect crystal's cell has 96 sites, and meshes that are about as dense. A learned potential proposed the defect's forms and the hops between them, some of several atoms at once, within about 4.5 Å of the boundary. An optimiser of ours then relaxed on r²SCAN's forces the forms that might be lowest, and the forms and saddles of the lowest routes, aiming at 0.03 eV/Å, on 6 k-points and with a Gaussian smearing of 0.25 eV. Those runs had no spin. It passed by those of the host's hops that the potential, corrected by the case's DFT results, put about 0.3 eV or more under their route's top. Hops in which atoms pass from site to site in a ring round the cell were left out. Each relaxed hop was traced from end to end, in steps that move no atom by more than about 1 Å, so a short one may have no points but its ends and its top. No frequencies were calculated. Each energy is a single point on 36 k-points, with a search for lower electronic states, extrapolated from a smearing of 0.15 eV. There the program solves a few k-points and interpolates to the rest, and the search's trials take a coarser mesh. The other methods are such single points on r²SCAN's deciding structures, on 36 k-points, scaled to their own volume of Ru: PBEsol (360 eV, lengths × 0.9954) and RPBE (360 eV, lengths × 1.0116). Lengths, charges and moments are r²SCAN's. A route is a chain of hops that carries In on without end, at least partly along the named direction, and its migration barrier is its highest point over that defect's lowest form. A guest and its vacancy or extra atom travel together, within about half the cell's width, so routes on which they part are left out. Each activation energy counts from the lowest state in its own cell, so where the boundary binds the mover it can have a higher one than the crystal and still carry more. An activation energy adds the cost of forming that defect from the lowest state of In in the same cell, with the host's atoms taken from or given to the perfect crystal.", "known_errors": "In random cases without a gap, a second search, twice as hard and on another potential, changed the easiest direction's value by 0.03 eV on average (2% of the mean value), and by over 0.1 eV in 4 of 32, and the other direction's by 0.02 eV on average (1% of the mean value), and by over 0.1 eV in 3 of 32. In tests, mostly of metals' grain boundaries, a new search in a cell of about twice the area changed the easiest direction's value by 0.15 eV on average (8% of the mean value), and by over 0.1 eV in 7 of 12, and the other direction's by 0.13 eV on average (6% of the mean value), and by over 0.1 eV in 3 of 11. One ordered boundary or interface at 0 K isn't a real one, which is more disordered and has many routes.", "lab_check": "This sort missed its lab check, of activation energies in metals. Differences between guests in one metal were off by 0.41 eV, or 148% of their measured size. Differences between metals' self-diffusion were off by 0.50 eV, or 54% of their measured size. Most guests' measurements are of the triple product, which includes segregation, and were compared with the route's top over the guest in the perfect crystal. The median of three of our higher-energy boundaries stood for a polycrystal. Each was taken in its easiest direction, though a real polycrystal needs the harder ones too.", "clean_boundary": {"method": "r²SCAN", "crystal": "hcp", "disorientation_deg": 84.59, "energy_J_m2": 0.97, "excess_volume_A": 0.09, "work_of_separation_J_m2": 5.69, "roomiest_hole_radius_A": 1.89, "roomiest_hole_radius_in_the_bulk_A": 1.89, "repeat_in_coincidence_cells": 1, "found_by": "A search of 2,447 trials on interatomic potentials, ranked by the learned PET-MAD, varied the grains' slide, the boundary's number of atoms and its repeat, at the crystal's composition. r²SCAN relaxed the lowest candidates, and this is the lowest of those that ended soundly, or the simplest that ties with it."}, "in_the_perfect_crystal": [{"defect": "In on a site", "searched": {"PET-MAD": {"starts": 5, "forms": 1}, "r²SCAN": {"forms": 1}}, "forms": [{"form": "A", "In": {"neighbours_A": {"Ru": [2.72, 2.72, 2.72, 2.72, 2.72, 2.72, 2.76, 2.76, 2.76, 2.76, 2.77, 2.77]}, "next_atom_beyond_those_A": 3.78, "Voronoi_volume_A3": 14.6, "from_the_nearest_Ru_site_A": 0.0, "Bader_charge_e": 0.59}, "over_the_lowest_form_eV": {"r²SCAN": 0.0}}], "lowest_form_over_the_lowest_state_of_In_here_eV": {"r²SCAN": 0.0, "PBEsol": 0.0, "RPBE": 0.0}}, {"defect": "In in place of Ru, with one Ru vacancy", "searched": {"PET-MAD": {"starts": 40, "forms": 9, "paths": 34}, "r²SCAN": {"forms": 3, "paths": 3, "further_tops_looked_at": 1}}, "forms": [{"form": "A", "In": {"neighbours_A": {"Ru": [2.67, 2.67, 2.7, 2.7, 2.76, 2.76, 2.77, 2.82, 2.82, 2.83, 2.83]}, "next_atom_beyond_those_A": 3.67, "Voronoi_volume_A3": 16.2, "from_the_nearest_Ru_site_A": 0.16, "Bader_charge_e": 0.57}, "emptiest_Ru_site_before_it_was_emptied": {"neighbours_A": {"Ru": [2.64, 2.64, 2.64, 2.64, 2.64, 2.64, 2.7, 2.7, 2.7, 2.7, 2.7, 2.7]}, "next_atom_beyond_those_A": 3.78, "Voronoi_volume_A3": 13.5}, "nearest_atom_to_that_site_now_A": 2.48, "In_to_that_A": 2.48, "over_the_lowest_form_eV": {"r²SCAN": 0.0}}, {"form": "B", "In": {"neighbours_A": {"Ru": [2.68, 2.68, 2.71, 2.71, 2.71, 2.73, 2.77, 2.77, 2.81, 2.82, 2.91]}, "next_atom_beyond_those_A": 3.66, "Voronoi_volume_A3": 16.0, "from_the_nearest_Ru_site_A": 0.14, "Bader_charge_e": 0.55}, "emptiest_Ru_site_before_it_was_emptied": {"neighbours_A": {"Ru": [2.64, 2.64, 2.64, 2.64, 2.64, 2.64, 2.7, 2.7, 2.7, 2.7, 2.7, 2.7]}, "next_atom_beyond_those_A": 3.78, "Voronoi_volume_A3": 13.5}, "nearest_atom_to_that_site_now_A": 2.57, "In_to_that_A": 2.57, "over_the_lowest_form_eV": {"r²SCAN": 0.08}}], "lowest_form_over_the_lowest_state_of_In_here_eV": {"r²SCAN": 2.29, "PBEsol": 2.49, "RPBE": 2.14}, "main_hops": [{"hop": 1, "between_forms": ["B", "B"], "atoms_that_move_A": [["In", 2.43]], "In_at_the_top": {"neighbours_A": {"Ru": [2.48, 2.53, 2.53, 2.59, 2.91, 2.91, 2.91, 2.91]}, "next_atom_beyond_those_A": 3.49, "Voronoi_volume_A3": 17.8, "Bader_charge_e": 0.62}, "top_over_its_two_ends_eV": {"r²SCAN": [0.97, 0.97]}, "top_over_the_lowest_form_eV": {"r²SCAN": 1.05}}, {"hop": 2, "between_forms": ["B", "one that isn't listed"], "atoms_that_move_A": [["Ru", 2.6]], "Ru_at_the_top": {"neighbours_A": {"Ru": [2.39, 2.44, 2.44, 2.53, 2.79, 2.79, 2.84, 2.84]}, "next_atom_beyond_those_A": 3.44, "Voronoi_volume_A3": 16.8, "Bader_charge_e": 0.07}, "top_over_the_lowest_form_eV": {"r²SCAN": 2.45}}, {"hop": 3, "between_forms": ["B", "B"], "atoms_that_move_A": [["Ru", 2.8]], "Ru_at_the_top": {"neighbours_A": {"Ru": [2.34, 2.48, 2.48, 2.79, 2.79, 2.79, 2.79], "In": [2.63]}, "next_atom_beyond_those_A": 3.43, "Voronoi_volume_A3": 16.9, "Bader_charge_e": 0.0}, "top_over_its_two_ends_eV": {"r²SCAN": [2.39, 2.39]}, "top_over_the_lowest_form_eV": {"r²SCAN": 2.47}}], "lowest_route_in_any_direction": {"hops_in_a_repeat": 5, "repeat_A": 2.7, "highest_hop": 3, "migration_barrier_eV": {"r²SCAN": 2.47, "PBEsol": 2.56, "RPBE": 2.29}}}, {"defect": "In as an interstitial, or on a site beside an interstitial Ru atom", "not_calculated": "The learned potential put this defect's forms, and any routes that it found, over 1 eV above another's."}], "at_the_boundary": [{"defect": "In on a site", "searched": {"PET-MAD": {"starts": 22, "forms": 6}, "r²SCAN": {"forms": 1}}, "forms": [{"form": "A", "In": {"height_A": 0.0, "neighbours_A": {"Ru": [2.66, 2.74, 2.75, 2.78, 2.79, 2.79, 2.79, 2.98, 2.98, 2.98, 2.98, 3.0, 3.0]}, "next_atom_beyond_those_A": 3.73, "Voronoi_volume_A3": 16.0, "from_the_nearest_Ru_site_A": 0.01, "Bader_charge_e": 0.6}, "over_the_lowest_form_eV": {"r²SCAN": 0.0}}], "lowest_form_over_the_lowest_state_of_In_here_eV": {"r²SCAN": 0.0, "PBEsol": 0.0, "RPBE": 0.0}}, {"defect": "In in place of Ru, with one Ru vacancy", "searched": {"PET-MAD": {"starts": 122, "forms": 107, "paths": 408}, "r²SCAN": {"forms": 21, "paths": 17, "further_tops_looked_at": 16}}, "forms": [{"form": "A", "In": {"height_A": 0.0, "neighbours_A": {"Ru": [2.74, 2.74, 2.81, 2.81, 2.81, 2.81, 2.89, 2.89, 2.89, 2.89, 2.99, 3.0]}, "next_atom_beyond_those_A": 3.63, "Voronoi_volume_A3": 16.8, "from_the_nearest_Ru_site_A": 0.2, "Bader_charge_e": 0.57}, "emptiest_Ru_site_before_it_was_emptied": {"height_A": 0.0, "neighbours_A": {"Ru": [2.53, 2.53, 2.53, 2.53, 2.59, 2.64, 2.64, 2.64, 2.64, 2.7, 2.7]}, "next_atom_beyond_those_A": 3.55, "Voronoi_volume_A3": 12.9}, "nearest_atom_to_that_site_now_A": 2.39, "In_to_that_A": 2.39, "over_the_lowest_form_eV": {"r²SCAN": 0.0}}, {"form": "B", "In": {"height_A": 3.18, "neighbours_A": {"Ru": [2.74, 2.74, 2.77, 2.77, 2.85, 2.85, 2.85, 2.85, 2.92, 2.95, 2.95, 3.06]}, "next_atom_beyond_those_A": 3.61, "Voronoi_volume_A3": 16.9, "from_the_nearest_Ru_site_A": 0.26, "Bader_charge_e": 0.58}, "emptiest_Ru_site_before_it_was_emptied": {"height_A": 2.92, "neighbours_A": {"Ru": [2.6, 2.6, 2.63, 2.63, 2.63, 2.65, 2.65, 2.7, 2.7, 2.74, 2.74, 2.94]}, "next_atom_beyond_those_A": 3.77, "Voronoi_volume_A3": 13.6}, "nearest_atom_to_that_site_now_A": 2.29, "In_to_that_A": 2.62, "over_the_lowest_form_eV": {"r²SCAN": 0.54}}, {"form": "C", "In": {"height_A": 0.0, "neighbours_A": {"Ru": [2.65, 2.76, 2.77, 2.78, 2.78, 2.8, 2.8, 2.94, 2.94, 2.95, 2.95, 2.97, 2.98]}, "next_atom_beyond_those_A": 3.75, "Voronoi_volume_A3": 15.9, "from_the_nearest_Ru_site_A": 0.03, "Bader_charge_e": 0.58}, "emptiest_Ru_site_before_it_was_emptied": {"height_A": 0.0, "neighbours_A": {"Ru": [2.53, 2.53, 2.53, 2.53, 2.59, 2.64, 2.64, 2.64, 2.64, 2.7, 2.7]}, "next_atom_beyond_those_A": 3.55, "Voronoi_volume_A3": 12.9}, "nearest_atom_to_that_site_now_A": 2.42, "In_to_that_A": 3.72, "over_the_lowest_form_eV": {"r²SCAN": 0.62}}, {"form": "D", "In": {"height_A": 2.88, "neighbours_A": {"Ru": [2.67, 2.67, 2.7, 2.7, 2.71, 2.74, 2.74, 2.76, 2.76, 2.78, 2.78, 3.1]}, "next_atom_beyond_those_A": 3.76, "Voronoi_volume_A3": 14.7, "from_the_nearest_Ru_site_A": 0.05, "Bader_charge_e": 0.56}, "emptiest_Ru_site_before_it_was_emptied": {"height_A": 0.0, "neighbours_A": {"Ru": [2.53, 2.53, 2.53, 2.53, 2.59, 2.64, 2.64, 2.64, 2.64, 2.7, 2.7]}, "next_atom_beyond_those_A": 3.55, "Voronoi_volume_A3": 12.9}, "nearest_atom_to_that_site_now_A": 2.32, "In_to_that_A": 4.06, "over_the_lowest_form_eV": {"r²SCAN": 1.06}}, {"form": "E", "In": {"height_A": 0.0, "neighbours_A": {"Ru": [2.65, 2.74, 2.74, 2.87, 2.87, 2.92, 2.92, 2.94, 2.98, 2.99, 3.07, 3.07]}, "next_atom_beyond_those_A": 3.53, "Voronoi_volume_A3": 18.2, "from_the_nearest_Ru_site_A": 0.2, "Bader_charge_e": 0.59}, "emptiest_Ru_site_before_it_was_emptied": {"height_A": 0.0, "neighbours_A": {"Ru": [2.59, 2.67, 2.67, 2.67, 2.67, 2.7, 2.7, 2.93, 2.93, 2.93, 2.93, 2.94, 2.94]}, "next_atom_beyond_those_A": 3.74, "Voronoi_volume_A3": 14.8}, "nearest_atom_to_that_site_now_A": 2.5, "In_to_that_A": 2.5, "over_the_lowest_form_eV": {"r²SCAN": 1.15}}, {"form": "F", "In": {"height_A": 2.96, "neighbours_A": {"Ru": [2.65, 2.65, 2.66, 2.66, 2.75, 2.75, 2.76, 2.76, 2.87, 2.88, 3.12]}, "next_atom_beyond_those_A": 3.64, "Voronoi_volume_A3": 16.5, "from_the_nearest_Ru_site_A": 0.18, "Bader_charge_e": 0.56}, "emptiest_Ru_site_before_it_was_emptied": {"height_A": 3.44, "neighbours_A": {"Ru": [2.63, 2.64, 2.64, 2.65, 2.67, 2.67, 2.7, 2.7, 2.71, 2.71, 2.72, 2.72]}, "next_atom_beyond_those_A": 3.55, "Voronoi_volume_A3": 13.6}, "nearest_atom_to_that_site_now_A": 2.46, "In_to_that_A": 2.46, "over_the_lowest_form_eV": {"r²SCAN": 1.66}}, {"form": "G", "In": {"height_A": 2.89, "neighbours_A": {"Ru": [2.65, 2.66, 2.7, 2.7, 2.72, 2.73, 2.74, 2.77, 2.78, 2.78, 2.79, 3.05]}, "next_atom_beyond_those_A": 3.74, "Voronoi_volume_A3": 14.7, "from_the_nearest_Ru_site_A": 0.03, "Bader_charge_e": 0.57}, "emptiest_Ru_site_before_it_was_emptied": {"height_A": 1.31, "neighbours_A": {"Ru": [2.62, 2.64, 2.64, 2.65, 2.65, 2.67, 2.67, 2.7, 2.7, 2.71, 2.71, 2.81]}, "next_atom_beyond_those_A": 3.66, "Voronoi_volume_A3": 13.6}, "nearest_atom_to_that_site_now_A": 2.51, "In_to_that_A": 4.65, "over_the_lowest_form_eV": {"r²SCAN": 1.83}}], "lowest_form_over_the_lowest_state_of_In_here_eV": {"r²SCAN": 0.93, "PBEsol": 1.06, "RPBE": 0.9}, "main_hops": [{"hop": 1, "between_forms": ["E", "E"], "atoms_that_move_A": [["In", 2.3]], "In_at_the_top": {"height_A": 0.0, "neighbours_A": {"Ru": [2.61, 2.61, 2.68, 2.68, 2.82, 2.83]}, "next_atom_beyond_those_A": 3.26, "Voronoi_volume_A3": 19.8, "Bader_charge_e": 0.64}, "top_over_its_two_ends_eV": {"r²SCAN": [0.43, 0.43]}, "top_over_the_lowest_form_eV": {"r²SCAN": 1.58}}, {"hop": 2, "between_forms": ["B", "F"], "atoms_that_move_A": [["In", 2.44]], "In_at_the_top": {"height_A": 3.14, "neighbours_A": {"Ru": [2.53, 2.53, 2.53, 2.53]}, "next_atom_beyond_those_A": 2.97, "Voronoi_volume_A3": 18.2, "Bader_charge_e": 0.63}, "top_over_its_two_ends_eV": {"r²SCAN": [1.79, 0.67]}, "top_over_the_lowest_form_eV": {"r²SCAN": 2.33}}, {"hop": 3, "between_forms": ["C", "E"], "atoms_that_move_A": [["Ru", 2.35]], "Ru_at_the_top": {"height_A": 0.0, "neighbours_A": {"Ru": [2.43, 2.44, 2.51, 2.51, 2.75, 2.92, 3.03]}, "next_atom_beyond_those_A": 3.08, "Voronoi_volume_A3": 17.5, "Bader_charge_e": 0.04, "moment_muB": 0.59}, "top_over_its_two_ends_eV": {"r²SCAN": [2.06, 1.53]}, "top_over_the_lowest_form_eV": {"r²SCAN": 2.68}}, {"hop": 4, "between_forms": ["one that isn't listed", "D"], "atoms_that_move_A": [["Ru", 2.45]], "Ru_at_the_top": {"height_A": 0.67, "neighbours_A": {"Ru": [2.4, 2.41, 2.48, 2.51]}, "next_atom_beyond_those_A": 2.78, "Voronoi_volume_A3": 16.1, "Bader_charge_e": 0.06}, "top_over_the_lowest_form_eV": {"r²SCAN": 3.25}}, {"hop": 5, "between_forms": ["one that isn't listed", "one that isn't listed"], "atoms_that_move_A": [["Ru", 2.72]], "Ru_at_the_top": {"height_A": 2.46, "neighbours_A": {"Ru": [2.38, 2.5, 2.56, 2.58], "In": [2.62]}, "next_atom_beyond_those_A": 2.9, "Voronoi_volume_A3": 17.4, "Bader_charge_e": -0.02}, "top_over_the_lowest_form_eV": {"r²SCAN": 3.32}}, {"hop": 6, "between_forms": ["D", "G"], "atoms_that_move_A": [["Ru", 2.47]], "Ru_at_the_top": {"height_A": 0.64, "neighbours_A": {"Ru": [2.4, 2.4, 2.45, 2.53, 2.79, 2.8, 2.81, 2.84]}, "next_atom_beyond_those_A": 3.16, "Voronoi_volume_A3": 16.1, "Bader_charge_e": 0.08}, "top_over_its_two_ends_eV": {"r²SCAN": [2.27, 1.49]}, "top_over_the_lowest_form_eV": {"r²SCAN": 3.33}}, {"hop": 7, "between_forms": ["one that isn't listed", "G"], "atoms_that_move_A": [["Ru", 2.48]], "Ru_at_the_top": {"height_A": 2.02, "neighbours_A": {"Ru": [2.43, 2.45, 2.55, 2.57, 2.57, 2.81, 3.01]}, "next_atom_beyond_those_A": 3.12, "Voronoi_volume_A3": 17.0, "Bader_charge_e": 0.05}, "top_over_the_lowest_form_eV": {"r²SCAN": 3.33}}], "lowest_route_along_[1-210]": {"hops_in_a_repeat": 7, "repeat_A": {"[1-210]": 2.7, "[10-1-1]": 0.0}, "highest_hop": 3, "migration_barrier_eV": {"r²SCAN": 2.68, "PBEsol": 2.81, "RPBE": 2.46}}, "lowest_route_along_[10-1-1]": {"hops_in_a_repeat": 18, "repeat_A": {"[1-210]": 0.0, "[10-1-1]": 6.33}, "highest_hop": 7, "migration_barrier_eV": {"r²SCAN": 3.33, "PBEsol": 3.46, "RPBE": 3.11}}}, {"defect": "In as an interstitial, or on a site beside an interstitial Ru atom", "not_calculated": "The learned potential put this defect's forms, and any routes that it found, over 1 eV above another's."}], "result": {"in the perfect crystal": {"carried_in_r²SCAN_by": "In in place of Ru, with one Ru vacancy", "activation_energy_eV": {"r²SCAN": 4.77, "PBEsol": 5.04, "RPBE": 4.43}}, "along [1-210]": {"carried_in_r²SCAN_by": "In in place of Ru, with one Ru vacancy", "activation_energy_eV": {"r²SCAN": 3.6, "PBEsol": 3.87, "RPBE": 3.35}}, "along [10-1-1]": {"carried_in_r²SCAN_by": "In in place of Ru, with one Ru vacancy", "activation_energy_eV": {"r²SCAN": 4.26, "PBEsol": 4.52, "RPBE": 4.0}}, "segregation_energy_eV_negative_if_bound": {"r²SCAN": -0.67, "PBEsol": -0.7, "RPBE": -0.67}, "easiest_top_over_the_lowest_state_in_the_perfect_crystal_eV": {"r²SCAN": 2.93, "PBEsol": 3.17, "RPBE": 2.68}, "easiest_direction_less_the_perfect_crystal_eV": {"r²SCAN": -1.17, "PBEsol": -1.17, "RPBE": -1.08}, "agreement": "The methods agree on the sign. In r²SCAN, PBEsol and RPBE the activation energy is lower along the boundary. They span 0.09 eV, or 8% of the largest.", "with_the_segregation_energy_counted": {"about": "That difference plus the segregation energy is the change in the activation energy of the flux of In, while it's dilute and in equilibrium with the perfect crystal. A strongly bound one soon fills its sites, and then gains less.", "easiest_direction_less_the_perfect_crystal_eV": {"r²SCAN": -1.84, "PBEsol": -1.88, "RPBE": -1.75}, "agreement": "The methods agree on the sign. In r²SCAN, PBEsol and RPBE that flux has a lower activation energy along the boundary. They span 0.13 eV, or 7% of the largest."}, "log10_rates": {"about": "The common logarithm of (kT/h) exp(−E/kT), per second, with that activation energy as E. The prefactor is assumed, and entropies and correlation are left out, so it may be off by a few powers of ten.", "at_100_C": {"easiest direction": {"r²SCAN": -35.7, "PBEsol": -39.4, "RPBE": -32.4, "spread": 7.0}, "perfect crystal": {"r²SCAN": -51.5, "PBEsol": -55.2, "RPBE": -46.9, "spread": 8.3}}, "at_400_C": {"easiest direction": {"r²SCAN": -13.8, "PBEsol": -15.8, "RPBE": -11.9, "spread": 3.9}, "perfect crystal": {"r²SCAN": -22.6, "PBEsol": -24.6, "RPBE": -20.0, "spread": 4.6}}}}, "structures": {"of": "In in place of Ru, with one Ru vacancy, at the boundary, relaxed in r²SCAN", "cell_A": [[5.4082, 6.3328, 0.0], [-5.4082, 6.3328, 0.0], [0.0, 0.0, 25.3881]], "boundary_at_z_A": 12.69, "symbols": "Ru Ru Ru Ru Ru Ru Ru Ru Ru Ru Ru Ru Ru Ru Ru Ru Ru Ru Ru Ru Ru Ru Ru Ru Ru Ru Ru Ru Ru Ru Ru Ru Ru Ru Ru Ru Ru Ru Ru Ru Ru Ru Ru Ru Ru Ru Ru Ru Ru Ru Ru Ru Ru Ru Ru Ru Ru Ru Ru Ru Ru Ru Ru Ru Ru Ru Ru Ru Ru Ru Ru Ru Ru Ru Ru Ru Ru Ru Ru Ru Ru Ru Ru Ru Ru Ru Ru Ru Ru Ru Ru Ru Ru Ru Ru Ru Ru Ru Ru Ru Ru Ru Ru Ru Ru Ru Ru Ru Ru Ru Ru Ru Ru Ru Ru Ru Ru Ru Ru Ru Ru Ru Ru Ru Ru Ru In", "lowest_form_A": [[-2.7, 10.18, 0.0], [-2.7, 7.59, 0.0], [-1.35, 12.03, 1.31], [-1.35, 9.3, 1.95], [-1.35, 9.3, 23.44], [-1.35, 12.03, 24.08], [0.0, 3.85, 0.0], [0.0, 1.26, 0.0], [1.35, 5.7, 1.31], [1.35, 2.97, 1.95], [1.35, 2.97, 23.44], [1.35, 5.7, 24.08], [0.0, 10.18, 0.0], [0.0, 7.59, 0.0], [1.35, 12.03, 1.31], [1.35, 9.3, 1.95], [1.35, 9.3, 23.44], [1.35, 12.03, 24.08], [2.7, 10.18, 0.0], [2.7, 7.59, 0.0], [4.06, 12.03, 1.31], [4.06, 9.3, 1.95], [4.06, 9.3, 23.44], [4.06, 12.03, 24.08], [-2.7, 7.3, 2.93], [-2.7, 11.05, 3.45], [-1.35, 9.06, 4.54], [-1.35, 6.48, 5.03], [-2.7, 10.78, 6.1], [-2.7, 8.19, 6.64], [-1.34, 12.52, 7.66], [-1.35, 9.93, 8.18], [-2.7, 7.93, 9.28], [-2.7, 11.69, 9.74], [-1.38, 9.64, 10.77], [-1.36, 7.0, 11.39], [-1.36, 6.99, 14.0], [-1.38, 9.64, 14.61], [-2.7, 11.69, 15.65], [-2.7, 7.93, 16.1], [-1.35, 9.93, 17.2], [-1.34, 12.52, 17.72], [-2.7, 8.19, 18.75], [-2.7, 10.78, 19.29], [-1.35, 6.48, 20.36], [-1.35, 9.06, 20.85], [-2.7, 11.05, 21.94], [-2.7, 7.3, 22.46], [0.0, 0.97, 2.92], [0.0, 4.72, 3.45], [1.35, 2.73, 4.54], [1.35, 0.14, 5.03], [0.0, 4.46, 6.08], [0.0, 1.86, 6.63], [1.34, 6.19, 7.67], [1.35, 3.6, 8.18], [0.01, 1.6, 9.26], [0.0, 5.35, 9.82], [1.38, 3.31, 10.77], [1.37, 0.66, 11.39], [-0.02, 2.48, 12.7], [-0.03, 5.06, 12.69], [1.37, 0.66, 14.0], [1.38, 3.31, 14.62], [0.0, 5.35, 15.57], [0.01, 1.6, 16.12], [1.35, 3.6, 17.2], [1.34, 6.19, 17.72], [0.0, 1.86, 18.76], [0.0, 4.46, 19.3], [1.35, 0.14, 20.36], [1.35, 2.73, 20.85], [0.0, 4.72, 21.94], [0.0, 0.97, 22.46], [0.0, 7.3, 2.92], [0.0, 11.05, 3.45], [1.35, 9.07, 4.53], [1.35, 6.48, 5.02], [0.0, 10.8, 6.08], [0.0, 8.19, 6.63], [1.35, 12.52, 7.67], [1.35, 9.93, 8.17], [-0.01, 7.93, 9.26], [-0.0, 11.69, 9.82], [1.36, 9.7, 10.74], [1.35, 7.03, 11.32], [0.03, 8.81, 12.69], [0.03, 11.39, 12.69], [1.35, 7.03, 14.06], [1.36, 9.7, 14.65], [0.0, 11.69, 15.57], [-0.01, 7.93, 16.12], [1.35, 9.92, 17.22], [1.35, 12.52, 17.71], [0.0, 8.19, 18.76], [0.0, 10.8, 19.3], [1.35, 6.48, 20.36], [1.35, 9.07, 20.86], [0.0, 11.05, 21.94], [0.0, 7.3, 22.46], [2.7, 7.3, 2.92], [2.7, 11.05, 3.45], [4.06, 9.07, 4.53], [4.06, 6.48, 5.03], [2.7, 10.79, 6.09], [2.7, 8.19, 6.62], [4.06, 12.52, 7.67], [4.06, 9.93, 8.17], [2.71, 7.91, 9.24], [2.71, 11.69, 9.79], [4.05, 9.7, 10.74], [4.06, 7.03, 11.32], [2.7, 8.83, 12.69], [2.71, 11.45, 12.69], [4.06, 7.03, 14.06], [4.05, 9.7, 14.65], [2.71, 11.69, 15.6], [2.71, 7.92, 16.15], [4.06, 9.93, 17.22], [4.06, 12.52, 17.71], [2.7, 8.19, 18.76], [2.7, 10.79, 19.3], [4.06, 6.48, 20.36], [4.06, 9.07, 20.86], [2.7, 11.05, 21.94], [2.7, 7.3, 22.46], [-2.7, 11.21, 12.69]], "top_of_the_easiest_route_A": [[-2.7, 10.18, 0.0], [-2.7, 7.59, 0.0], [-1.35, 12.03, 1.31], [-1.35, 9.3, 1.95], [-1.35, 9.3, 23.44], [-1.35, 12.03, 24.08], [0.0, 3.85, 0.0], [0.0, 1.26, 0.0], [1.35, 5.7, 1.31], [1.35, 2.97, 1.95], [1.35, 2.97, 23.44], [1.35, 5.7, 24.08], [0.0, 10.18, 0.0], [0.0, 7.59, 0.0], [1.35, 12.03, 1.31], [1.35, 9.3, 1.95], [1.35, 9.3, 23.44], [1.35, 12.03, 24.08], [2.7, 10.18, 0.0], [2.7, 7.59, 0.0], [4.06, 12.03, 1.31], [4.06, 9.3, 1.95], [4.06, 9.3, 23.44], [4.06, 12.03, 24.08], [-2.7, 7.3, 2.92], [-2.7, 11.05, 3.44], [-1.35, 9.07, 4.52], [-1.35, 6.48, 5.01], [-2.7, 10.79, 6.06], [-2.7, 8.19, 6.62], [-1.35, 12.52, 7.64], [-1.35, 9.93, 8.14], [-2.7, 7.92, 9.25], [-2.7, 11.71, 9.76], [-1.35, 9.68, 10.71], [-1.31, 6.97, 11.36], [-2.72, 8.78, 12.69], [-1.31, 6.97, 14.03], [-1.34, 9.68, 14.68], [-2.7, 11.71, 15.63], [-2.69, 7.91, 16.14], [-1.35, 9.93, 17.25], [-1.35, 12.52, 17.75], [-2.7, 8.19, 18.77], [-2.7, 10.8, 19.33], [-1.35, 6.48, 20.38], [-1.35, 9.07, 20.87], [-2.7, 11.05, 21.95], [-2.7, 7.3, 22.47], [0.0, 0.97, 2.92], [0.0, 4.72, 3.44], [1.35, 2.73, 4.52], [1.35, 0.15, 5.01], [0.0, 4.46, 6.05], [0.0, 1.86, 6.61], [1.35, 6.18, 7.65], [1.36, 3.59, 8.13], [0.02, 1.59, 9.25], [0.01, 5.35, 9.75], [1.35, 3.29, 10.68], [1.35, 0.64, 11.38], [-0.12, 3.57, 12.69], [1.35, 0.64, 14.01], [1.35, 3.29, 14.71], [0.01, 5.35, 15.64], [0.02, 1.59, 16.14], [1.36, 3.59, 17.26], [1.35, 6.18, 17.74], [0.0, 1.86, 18.78], [0.0, 4.46, 19.33], [1.35, 0.15, 20.38], [1.36, 2.73, 20.86], [0.0, 4.72, 21.95], [0.0, 0.97, 22.47], [-0.0, 7.3, 2.91], [0.0, 11.06, 3.44], [1.35, 9.07, 4.52], [1.35, 6.48, 5.01], [0.0, 10.79, 6.06], [0.0, 8.19, 6.61], [1.35, 12.51, 7.66], [1.36, 9.93, 8.14], [-0.02, 7.93, 9.22], [-0.01, 11.68, 9.77], [1.34, 9.7, 10.73], [1.32, 7.11, 11.27], [-0.02, 8.83, 12.69], [0.07, 11.4, 12.69], [1.32, 7.11, 14.11], [1.34, 9.7, 14.65], [-0.01, 11.68, 15.62], [-0.02, 7.93, 16.17], [1.35, 9.93, 17.24], [1.35, 12.51, 17.73], [0.0, 8.19, 18.78], [0.0, 10.79, 19.32], [1.35, 6.48, 20.38], [1.35, 9.07, 20.87], [0.0, 11.06, 21.95], [-0.0, 7.3, 22.48], [2.7, 7.3, 2.91], [2.7, 11.06, 3.44], [4.06, 9.07, 4.52], [4.06, 6.48, 5.01], [2.7, 10.79, 6.06], [2.7, 8.19, 6.61], [4.06, 12.51, 7.66], [4.06, 9.93, 8.1], [2.71, 7.91, 9.22], [2.69, 11.69, 9.79], [4.02, 9.69, 10.62], [4.11, 7.07, 11.34], [2.74, 8.85, 12.69], [2.79, 11.42, 12.7], [4.11, 7.07, 14.05], [4.02, 9.69, 14.76], [2.69, 11.69, 15.6], [2.71, 7.92, 16.16], [4.06, 9.93, 17.28], [4.06, 12.51, 17.73], [2.7, 8.19, 18.78], [2.7, 10.79, 19.33], [4.06, 6.48, 20.38], [4.06, 9.07, 20.87], [2.71, 11.06, 21.95], [2.7, 7.3, 22.48], [-2.85, 11.43, 12.69]]}, "run_times": ["search for forms and paths on the learned potential PET-MAD, 16 runs (95 to 128 atoms): 2 to 2,352 s each on 8 vCPUs (AMD EPYC, Intel Xeon).", "search for forms and paths on the learned potential PET-MAD, 2 runs (127 to 129 atoms): 1,774 to 5,333 s each on 16 vCPUs (AMD EPYC, Intel Xeon).", "force constants on the learned potential PET-MAD, from which DFT's optimiser starts, 13 runs (127 to 128 atoms): 30 to 191 s each on 8 vCPUs (AMD EPYC, Intel Xeon).", "r²SCAN relaxations of forms, paths and saddles in the DFT code, 15 runs (127 to 128 atoms): 13 to 119 s each on one H100.", "r²SCAN single point, with a search for lower electronic states, in the DFT code, 15 runs (127 to 128 atoms): 41 to 62 s each on one H100.", "PBEsol stresses of the perfect crystal, for its lattice, in the DFT code (2 atoms): 13 s on 16 vCPUs (AMD EPYC).", "PBEsol single point, with a search for lower electronic states, in the DFT code, 5 runs (127 to 128 atoms): 21 to 31 s each on one H100.", "RPBE stresses of the perfect crystal, for its lattice, in the DFT code (2 atoms): 13 s on 16 vCPUs (AMD EPYC).", "RPBE single point, with a search for lower electronic states, in the DFT code, 5 runs (127 to 128 atoms): 23 to 32 s each on one H100.", "r²SCAN single point, with a search for lower electronic states, in the DFT code (128 atoms): 682 s on 16 vCPUs (AMD EPYC).", "PBEsol single point, with a search for lower electronic states, in the DFT code (128 atoms): 284 s on 16 vCPUs (AMD EPYC).", "RPBE single point, with a search for lower electronic states, in the DFT code (128 atoms): 331 s on 16 vCPUs (AMD EPYC).", "r²SCAN relaxations of forms, paths and saddles in the DFT code, 7 runs (95 to 96 atoms): 210 to 644 s each on 8 vCPUs (AMD EPYC 9755).", "r²SCAN single point, with a search for lower electronic states, in the DFT code, 7 runs (95 to 96 atoms): 676 to 1,070 s each on 8 vCPUs (AMD EPYC, AMD EPYC 9755).", "PBEsol single point, with a search for lower electronic states, in the DFT code, 5 runs (95 to 96 atoms): 238 to 498 s each on 8 vCPUs (AMD EPYC, AMD EPYC 9755).", "RPBE single point, with a search for lower electronic states, in the DFT code, 5 runs (95 to 96 atoms): 251 to 838 s each on 8 vCPUs (AMD EPYC, AMD EPYC 9755)."]}